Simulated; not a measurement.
{"material": "R-3 MgTiO₃(0001) on I-42d SiO₂(101)", "family": "junctions of semiconductors and insulators", "design": {"substrate": "SiO2 I-42d", "film": "MgTiO3", "fit": 1}, "method": "One abrupt interface between two stoichiometric slabs in vacuum, at 0 K, with the film strained to the substrate. Indices are on the axes of each space group's standard setting. Each crystal was relaxed beforehand in r²SCAN+rVV10 in VASP. The learned potential PET-MAD ranked its faces and endings, and with D3 chose the arrangement, and but for magnetic metals and some other magnets set the film's thinning and inner displacements and each slab's far face, which DFT holds as they are. r²SCAN+rVV10 in our DFT code (PAW, 480 eV, dipole correction) relaxed up to 6 Å on each side of the interface, and the same atoms of each slab alone, for up to three pairs of endings. The values are those of the pair with the highest work of separation less the cost of its two cuts, which is the potential's less what the bare slabs gain in DFT. Band edges are those of the unstrained bulk crystals in HSE06, plus any spin–orbit shift from r²SCAN in VASP, lined up by the atoms' potentials in each slab's middle, and followed to the interface along any field there.", "check_against_measurements": {"summary": "The valence offsets were compared with published measurements on 103 pairs, whatever face was measured, and the conduction offsets on 40, many of them derived from measured gaps. They were 0.91 and 0.93 eV off (root mean square). Half of the valence offsets were within 0.38 eV, but 19 missed by over 1 eV, and the worst by 3.9 eV. Sorted afterwards, those with a face that is said to be made neutral by a partly filled plane, or with a warning of a field, did no better than predicting no change, and those with a gap of over 6 eV were about 1.2 eV off. The work and the dipole are unchecked. About a fifth of the library was added after this comparison: most of its magnets, ordered alloys and semimetals, every crystal of over 24 atoms, and those with Pr, Nd or a noble gas.", "properties": {"valence offset": {"bar": "missed, with a mean error in a change of 0.92 eV, against a bar of 0.35 and 1.76 for predicting no change", "least_change_taken_as_resolved": "0.95 eV"}, "conduction offset": {"bar": "missed, with a mean error in a change of 0.70 eV, against a bar of 0.35 and 1.42 for predicting no change", "least_change_taken_as_resolved": "0.95 eV"}}}, "known_limit": "Our DFT code often warns that a k-mesh, which is shifted off Γ, lacks the crystal's symmetry. For 107 bulk crystals with that warning, the HSE06 gaps were within 0.1 eV of VASP's. Its effect on the slabs is untested.", "warnings": ["Nothing tests how far the two crystals would react in time, or whether this interface could be grown. Other faces, endings or oxygen contents can give very different values."], "caution": "Some of these results are doubtful; see the notes after them.", "substrate": {"formula": "SiO2", "space_group": "I-42d", "lattice_lengths_A": [4.886, 4.886, 7.298], "face": "(101)", "cells_in_the_ending": 2, "outer_planes_before_relaxing": "O, Si₂O₂ at 1.6 Å, O₂ at 2.0 Å, Si₂O₂ at 2.5 Å", "on_the_relaxed_bare_face": "each element's outermost atom lies at a depth of 0.0 Å for O and 1.1 Å for Si", "hse06_gap_eV": 7.83, "r2scan_rvv10_gap_without_spin_orbit_coupling_eV": 6.53, "spin_orbit_coupling_included": false, "bare_ionisation_energy_eV": 9.91, "bare_electron_affinity_eV": 2.08}, "film": {"formula": "MgTiO3", "space_group": "R-3", "lattice_lengths_A": [5.045, 5.045, 13.805], "face": "(0001)", "cells_in_the_ending": 1, "outer_planes_before_relaxing": "Mg, O₃ at 0.9 Å, Ti at 1.7 Å, Ti at 2.3 Å", "on_the_relaxed_bare_face": "each element's outermost atom lies at a depth of 0.0 Å for Mg, 0.3 Å for O and 1.2 Å for Ti", "note": "The lattice lengths are the unstrained crystal's, and the bare levels the strained film's.", "hse06_gap_eV": 5.27, "r2scan_rvv10_gap_without_spin_orbit_coupling_eV": 4.02, "spin_orbit_coupling_included": false, "bare_ionisation_energy_eV": 6.53, "bare_electron_affinity_eV": 1.27}, "fit": "2 cells of MgTiO₃(0001) on 2 of SiO₂(101), with [1-210] along [010], in 42.9 Å² and 140 atoms; the film is strained by +0.5% and −3.1% in the plane and +1.1% along its normal", "values": {"valence_offset_eV": 1.95, "conduction_offset_eV": -0.61, "work_of_separation_J_per_m2": 1.0, "shortest_distance_across_A": 1.61, "interface_dipole_eV": -1.43, "alignment": "straddling (type I), with the lower conduction edge in MgTiO₃ and the higher valence edge in MgTiO₃"}, "standard_errors": {}, "definitions": {"valence_offset_eV": "The film's valence edge less the substrate's.", "conduction_offset_eV": "The film's conduction edge less the substrate's.", "work_of_separation_J_per_m2": "The energy to part the interface into two relaxed slabs, with the film still strained.", "shortest_distance_across_A": "The shortest distance between an atom of the substrate and one of the film.", "interface_dipole_eV": "How far joining raises the film's levels against the substrate's, from where a common vacuum level puts them."}, "search": ["the learned potential PET-MAD, with D3's dispersion, relaxed 64 placings of 2 pairs of endings, and has a work of separation of 2.11 J/m² for this one", "SiO₂(101) is made neutral by a partly filled outer plane, and ends, before relaxing and in 2 cells of its face, in O, Si₂O₂ at 1.6 Å, O₂ at 2.0 Å, Si₂O₂ at 2.5 Å", "MgTiO₃ ends, before relaxing and in one cell of its face, in Mg, O₃ at 0.9 Å, Ti at 1.7 Å, Ti at 2.3 Å"], "other_endings": ["in the same DFT with SiO₂ ending in O, O at 0.4 Å, Si₂O at 0.9 Å, O₂ at 2.5 Å, which ranks 1.25 J/m² behind: valence offset +6.57 eV, conduction offset +4.01 eV, dipole −0.46 eV and work of separation 0.60 J/m², with a bare ionisation energy of 13.56 eV for SiO₂ and Mg–O nearest across (its joined cell's furthest atom, of Si, moved 2.22 Å; less sure, for states deep in a bare slab's gap, a rearranged joined cell, a rearranged bare slab and a slab that may have changed form)"], "bonding": "shortest distance across 1.61 Å (O–Si, the film's atom first); contacts within 1.17 times their covalent radii and 0.7 Å of both atoms' shortest: O–Si 2.3 per nm² at 1.61 Å, Mg–O 7.0 per nm² at 2.00–2.14 Å, Ti–O 2.3 per nm² at 2.61 Å", "structure": {"cell_A": [[4.886, 0.0, 0.0], [0.0, 8.782, 0.0], [0.0, 0.0, 51.2]], "symbols": "O Si Si O O O O O O Si Si O O Si Si O O O O O O Si Si O O Si Si O O O O O O Si Si O O Si Si O O O O O O Si Si O O Si Si O O O O O O Si Si O Mg O O O Ti Ti O O O Mg Mg O O O Ti Ti O O O Mg Mg O O O Ti Ti O O O Mg Mg O O O Ti Ti O O O Mg Mg O O O Ti Ti O O O Mg Mg O O O Ti Ti O O O Mg Mg O O O Ti Ti O O O Mg Mg O O O Ti Ti O O O Mg", "substrate_atoms": 60, "positions_from_the_learned_potential_A": [[2.98, 2.51, 6.6], [4.62, 6.59, 8.65], [2.4, 2.22, 7.99], [3.55, 5.54, 8.2], [1.16, 1.14, 8.17], [1.74, 3.58, 8.78], [4.25, 8.09, 8.69], [1.18, 6.15, 9.03], [3.54, 1.76, 9.14], [2.33, 4.97, 9.17], [4.84, 0.84, 9.15], [2.95, 5.14, 10.65], [0.5, 0.66, 10.66], [0.0, 0.63, 12.19], [2.44, 5.02, 12.19], [3.66, 8.36, 12.26], [1.22, 3.97, 12.26], [1.92, 6.46, 12.7], [4.36, 2.07, 12.7], [1.22, 0.16, 13.14], [3.66, 4.56, 13.14], [2.44, 7.9, 13.21], [4.89, 3.5, 13.21], [2.97, 7.82, 14.73], [0.53, 3.43, 14.73], [0.0, 3.35, 16.25], [2.44, 7.74, 16.25], [3.66, 2.3, 16.32], [1.22, 6.69, 16.32], [1.92, 0.39, 16.76], [4.36, 4.78, 16.76], [1.22, 2.88, 17.2], [3.66, 7.27, 17.2], [2.44, 1.83, 17.27], [4.89, 6.22, 17.27], [2.97, 1.75, 18.79], [0.53, 6.14, 18.79], [0.0, 6.06, 20.31], [2.44, 1.67, 20.31], [3.66, 5.01, 20.38], [1.22, 0.62, 20.38], [1.92, 3.11, 20.82], [4.36, 7.5, 20.82], [1.21, 5.6, 21.27], [3.66, 1.21, 21.27], [2.45, 4.56, 21.32], [4.87, 0.15, 21.32], [3.06, 4.64, 22.83], [0.37, 8.7, 22.88], [4.79, 0.49, 24.3], [2.55, 4.94, 24.33], [3.31, 0.17, 24.87], [0.99, 4.55, 24.34], [2.67, 6.47, 24.84], [0.01, 2.08, 24.16], [0.82, 8.44, 25.4], [3.5, 4.01, 25.34], [2.37, 7.86, 25.59], [0.17, 3.38, 25.12], [0.94, 2.96, 26.41], [0.52, 8.1, 44.6], [3.77, 5.37, 44.2], [1.42, 6.5, 44.21], [3.57, 8.06, 44.21], [0.49, 5.16, 43.36], [2.92, 6.66, 42.86], [4.56, 6.51, 41.98], [2.01, 5.27, 41.97], [4.66, 3.78, 41.99], [2.91, 3.72, 41.02], [0.49, 5.21, 40.49], [1.27, 6.84, 39.55], [3.85, 8.03, 39.55], [3.59, 5.13, 39.54], [2.92, 6.65, 38.73], [2.91, 3.75, 38.12], [2.11, 7.96, 37.3], [4.42, 6.76, 37.29], [2.23, 5.28, 37.31], [0.46, 5.19, 36.38], [2.92, 6.68, 35.81], [1.27, 3.91, 34.9], [3.85, 5.11, 34.9], [1.15, 6.59, 34.89], [0.47, 8.11, 34.07], [0.46, 5.22, 33.47], [2.11, 5.03, 32.65], [4.42, 3.84, 32.64], [4.67, 6.75, 32.66], [2.87, 6.68, 31.68], [0.44, 8.11, 31.13], [3.69, 5.41, 30.25], [1.36, 6.63, 30.11], [3.54, 8.01, 30.13], [0.44, 5.1, 29.3], [2.91, 6.51, 28.82], [4.52, 6.44, 27.98], [1.97, 5.17, 28.05], [4.4, 3.77, 28.28], [2.7, 3.54, 27.21], [2.97, 3.71, 44.6], [1.33, 0.98, 44.2], [3.87, 2.11, 44.21], [1.13, 3.66, 44.21], [2.94, 0.77, 43.36], [0.48, 2.27, 42.86], [2.11, 2.12, 41.98], [4.45, 0.87, 41.97], [2.22, 8.18, 41.99], [0.47, 8.11, 41.02], [2.93, 0.82, 40.49], [3.72, 2.45, 39.55], [1.41, 3.64, 39.55], [1.15, 0.73, 39.54], [0.47, 2.26, 38.73], [0.46, 8.14, 38.12], [4.55, 3.57, 37.3], [1.97, 2.37, 37.29], [4.67, 0.89, 37.31], [2.9, 0.8, 36.38], [0.48, 2.29, 35.81], [3.72, 8.3, 34.9], [1.41, 0.71, 34.9], [3.59, 2.2, 34.89], [2.92, 3.72, 34.07], [2.91, 0.83, 33.47], [4.55, 0.64, 32.65], [1.97, 8.23, 32.64], [2.23, 2.35, 32.66], [0.49, 2.27, 31.73], [2.93, 3.79, 31.16], [1.25, 0.94, 30.27], [3.87, 2.2, 30.38], [1.17, 3.64, 30.22], [2.97, 0.91, 29.56], [0.48, 2.27, 28.78], [2.18, 1.92, 28.18], [4.42, 0.86, 28.14], [2.35, 7.79, 27.21], [0.37, 8.11, 27.42]], "relaxed_positions_A": [[2.98, 2.51, 6.6], [4.62, 6.59, 8.65], [2.4, 2.22, 7.99], [3.55, 5.54, 8.2], [1.16, 1.14, 8.17], [1.74, 3.58, 8.78], [4.25, 8.09, 8.69], [1.18, 6.15, 9.03], [3.54, 1.76, 9.14], [2.33, 4.97, 9.17], [4.84, 0.84, 9.15], [2.95, 5.14, 10.65], [0.5, 0.66, 10.66], [0.0, 0.63, 12.19], [2.44, 5.02, 12.19], [3.66, 8.36, 12.26], [1.22, 3.97, 12.26], [1.92, 6.46, 12.7], [4.36, 2.07, 12.7], [1.22, 0.16, 13.14], [3.66, 4.56, 13.14], [2.44, 7.9, 13.21], [4.89, 3.5, 13.21], [2.97, 7.82, 14.73], [0.53, 3.43, 14.73], [0.0, 3.35, 16.25], [2.44, 7.74, 16.25], [3.66, 2.3, 16.32], [1.22, 6.69, 16.32], [1.92, 0.39, 16.76], [4.36, 4.78, 16.76], [1.22, 2.88, 17.2], [3.66, 7.27, 17.2], [2.44, 1.83, 17.27], [4.89, 6.22, 17.27], [2.97, 1.75, 18.79], [0.53, 6.14, 18.79], [0.0, 6.06, 20.31], [2.44, 1.67, 20.31], [3.66, 5.01, 20.38], [1.22, 0.62, 20.38], [1.92, 3.11, 20.82], [4.36, 7.5, 20.82], [1.22, 5.6, 21.25], [3.67, 1.21, 21.26], [2.45, 4.56, 21.33], [4.87, 0.15, 21.32], [3.08, 4.64, 22.83], [0.37, 8.7, 22.88], [4.78, 0.49, 24.31], [2.55, 4.94, 24.33], [3.28, 0.17, 24.85], [0.98, 4.56, 24.29], [2.65, 6.47, 24.83], [-0.01, 2.08, 24.15], [0.8, 8.44, 25.41], [3.51, 4.02, 25.33], [2.35, 7.87, 25.6], [0.18, 3.4, 25.1], [0.99, 2.99, 26.36], [0.52, 8.08, 44.62], [3.77, 5.34, 44.22], [1.42, 6.47, 44.23], [3.57, 8.03, 44.23], [0.49, 5.14, 43.38], [2.92, 6.63, 42.88], [4.56, 6.49, 42.0], [2.0, 5.24, 41.99], [4.66, 3.76, 42.02], [2.91, 3.69, 41.04], [0.48, 5.19, 40.51], [1.27, 6.82, 39.57], [3.85, 8.01, 39.58], [3.59, 5.1, 39.57], [2.91, 6.63, 38.75], [2.9, 3.73, 38.15], [2.11, 7.94, 37.33], [4.41, 6.74, 37.32], [2.23, 5.26, 37.33], [0.46, 5.17, 36.41], [2.92, 6.65, 35.84], [1.27, 3.89, 34.92], [3.85, 5.08, 34.93], [1.15, 6.57, 34.92], [0.47, 8.09, 34.1], [0.46, 5.19, 33.5], [2.11, 5.01, 32.67], [4.41, 3.81, 32.67], [4.67, 6.72, 32.68], [2.87, 6.65, 31.72], [0.44, 8.09, 31.17], [3.7, 5.39, 30.26], [1.36, 6.62, 30.12], [3.55, 8.0, 30.15], [0.46, 5.07, 29.3], [2.93, 6.48, 28.86], [4.52, 6.42, 27.99], [1.98, 5.14, 28.07], [4.41, 3.74, 28.29], [2.71, 3.53, 27.22], [2.97, 3.69, 44.62], [1.33, 0.95, 44.22], [3.86, 2.08, 44.23], [1.12, 3.64, 44.23], [2.93, 0.75, 43.38], [0.48, 2.24, 42.88], [2.11, 2.09, 42.0], [4.45, 0.85, 41.99], [2.22, 8.15, 42.02], [0.47, 8.09, 41.04], [2.93, 0.8, 40.51], [3.71, 2.43, 39.57], [1.41, 3.62, 39.58], [1.15, 0.71, 39.57], [0.47, 2.24, 38.75], [0.46, 8.12, 38.15], [4.55, 3.54, 37.33], [1.97, 2.35, 37.32], [4.67, 0.87, 37.33], [2.9, 0.78, 36.41], [0.48, 2.26, 35.84], [3.71, 8.28, 34.92], [1.41, 0.69, 34.93], [3.59, 2.17, 34.92], [2.91, 3.7, 34.1], [2.9, 0.8, 33.5], [4.55, 0.62, 32.67], [1.97, 8.21, 32.67], [2.23, 2.33, 32.68], [0.48, 2.24, 31.77], [2.92, 3.77, 31.2], [1.25, 0.92, 30.3], [3.87, 2.18, 30.4], [1.17, 3.62, 30.25], [2.97, 0.89, 29.58], [0.48, 2.24, 28.81], [2.17, 1.9, 28.2], [4.41, 0.84, 28.15], [2.35, 7.78, 27.21], [0.39, 8.1, 27.47]], "largest_force_eV_per_A": 0.04}, "notes_on_the_results": {"warnings": ["Alone, the slab of SiO₂ has states deep in its gap, as a face that isn't fully reconstructed does. Its bare levels, the dipole and the work may therefore be far from a real surface's, and so may the line-up where the crystals hardly bond.", "The joined cell has rearranged, moving an atom of O in SiO₂ by 1.3 Å, and another search could end elsewhere.", "Alone, the slab of SiO₂ has rearranged, moving an atom of Si by 1.9 Å. Its bare levels are that slab's, and the work is measured against it."]}, "run_times": ["structure search with the learned potential PET-MAD and D3 (140 atoms): 522 s on 16 vCPUs (AMD EPYC).", "r²SCAN+rVV10 potentials and edges of a bulk crystal in our DFT code, 2 runs (6 to 10 atoms): 5 to 6 s each on 16 vCPUs (AMD EPYC).", "HSE06 band edges of a bulk crystal in our DFT code, 2 runs (6 to 10 atoms): 7 to 8 s each on 16 vCPUs (AMD EPYC).", "r²SCAN+rVV10 relaxation of a slab in our DFT code, 5 runs (60 to 140 atoms): 55 to 574 s each on 16 vCPUs (Intel Xeon).", "r²SCAN+rVV10 single point of a slab in our DFT code, 5 runs (60 to 140 atoms): 22 to 230 s each on 16 vCPUs (AMD EPYC, Intel Xeon)."]}